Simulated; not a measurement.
{"property": "how strain changes a point defect's energies", "host": "diamond", "formula": "C", "defect": "Mg on a site of C paired with a vacancy of C", "symbol": "Mg_C–v_C", "method": "Plane-wave PAW DFT, in a supercell of 256 sites with one k-point away from Γ, Gaussian smearing of 0.01 eV and no symmetry, at 0 K and without vibrations, dispersion or spin–orbit coupling. Each charge starts from its own lowest site, structure and spin, which a search of many sites, rebonded shapes and random moves had found in r²SCAN and HSE06, without strain and with an older build. Other low shapes or spins were tried again here, and any that came lower was taken. HSE06 relaxed the atoms to 0.005 eV/Å without strain, and to 0.01 at each strain of the series. DD-r²SCAN and r²SCAN each moved the atoms again, without strain. Each method has its own lattice and elastic constants, and its cutoff's middle is 390 eV in HSE06, 450 eV in DD-r²SCAN and 450 eV in r²SCAN. DD-r²SCAN is a dielectric-dependent global hybrid on r²SCAN, whose 17.3% of exact exchange is the inverse of r²SCAN's optical permittivity. G₀W₀ gives only the slope of the host's gap, on r²SCAN's orbitals and lattice and among 6×6×6 k-points. Each relaxed cell was searched for lower electronic states, with an open shell's net spin held. A strained one starts from the unstrained structure and magnetic order, so another form may come lower under strain. Dipoles come from the stress less the perfect supercell's, averaged over the defect's own symmetry. Charged formation energies have Kumagai and Oba's correction, with r²SCAN's static permittivity and its slope in the strain. Their dipoles take the band edge's own slope, in place of the program's estimated offset.", "known_error": "Against measurements, and as a share of their mean size, HSE06 missed the volumes of 12 dopants in Si, Ge, GaAs and diamond by 20% on average, the pressure shifts of 16 levels in Si, Ge, GaAs and InP by 19%, and the traceless dipoles of 6 defects in Si and diamond by 26%, with every clear sign right. Most of those levels' shifts are largely the band's own. No other host was checked, and so no oxide or nitride.", "definitions": "Strain and stress are positive in tension. The conventional cell's a lies along x and its b in the plane of x and y, and tensors are listed as xx, yy, zz, yz, xz and xy. The elastic dipole is minus the formation energy's slope in the strain, with the atoms' chemical potentials fixed. The relaxation volume is that energy's slope in the pressure, where 1 Å³ is 6.24 meV/GPa. It's the crystal's change of volume at a fixed number of sites. An atom's listed neighbours are only its nearest, and may leave out bonds that are over about a tenth longer. So these volumes and the series leave out the new site that a vacancy's atom may take elsewhere, which its formation volume and enthalpy would include. A charged defect's values depend on where its electrons go, and have the Fermi level tied to the valence band's top unless they name the conduction band. Where a strain splits either edge, dipoles and slopes take its mean, while the series takes the highest valence state and the lowest conduction one. Under biaxial strain the crystal is a film on the named plane with a free face, and under uniaxial stress a bar along the named direction with free sides, both by linear elasticity. Slopes are for the printed orientation under each equivalent plane or direction. The series takes at each sign the one that lowers the energy most, as if the defect could turn. Each charge is oriented and turned by itself, so the difference of two charges' printed slopes needn't be a level's.", "notes": ["At the charge 0: Another spin lay close in the search, so the spin is uncertain.", "At the charge -1: Another spin lay close in the search, so the spin is uncertain.", "By the search it can also take the charge -4, -3 and +1, at which it wasn't strained.", "At a biaxial strain of -1% in HSE06, the charge -1 may have changed its form, as its energy is 17 meV lower than the stresses account for."], "host_crystal": {"space_group": "Fd-3m", "a_b_c_Å": {"HSE06": [3.545, 3.545, 3.545], "DD-r²SCAN": [3.546, 3.546, 3.546], "r²SCAN": [3.56, 3.56, 3.56]}, "volume_per_atom_Å3": {"HSE06": 5.57, "DD-r²SCAN": 5.57, "r²SCAN": 5.64}, "bulk_modulus_GPa": {"HSE06": 471, "DD-r²SCAN": 471, "r²SCAN": 451}, "elastic_constants_in_HSE06_GPa": {"C11": 1138, "C12": 137, "C44": 609}, "band_gap_eV": {"HSE06": 5.33, "DD-r²SCAN": 5.62, "r²SCAN": 4.36}, "gap_under_pressure_meV_per_GPa": {"HSE06": 5.3, "DD-r²SCAN": 5.4, "r²SCAN": 5.1, "G₀W₀": 6.2}, "dipole_to_add_per_unit_charge_for_the_conduction_band_in_HSE06_eV": [2.5, 2.5, 2.5, 0.0, 0.0, 0.0]}, "states": [{"charge": 0, "net_spin_μB": 0, "structure_in_HSE06": {"point_group_within_0.04_Å": "-3m", "in_words": "One Mg lies between the sites, with 6 C at 2.07 Å. A site of C, which in the perfect crystal has 4 neighbours at a mean 1.53 Å, is empty, with 3 C at 1.69 Å from its middle. A second has the same distances. The largest moments, in μB, are -0.36 on C, -0.36 on C, 0.36 on C and -0.36 on C.", "nearest_atoms_Å": ["Mg 0.00 0.00 0.00", "C 1.42 -1.42 0.53", "C -0.53 -1.42 -1.42", "C -1.42 1.42 -0.53", "C 1.42 0.53 -1.42", "C -1.42 -0.53 1.42", "C 0.53 1.42 1.42"]}, "Bader_charges_and_volumes_in_HSE06": "Mg +1.62 e and 4.2 Å³", "elastic_dipole_eV": {"HSE06": [17.9, 17.9, 17.9, -3.4, 3.4, 3.4], "DD-r²SCAN": [17.9, 17.9, 17.9, -3.2, 3.2, 3.2], "r²SCAN": [17.3, 17.3, 17.3, -3.8, 3.8, 3.8]}, "relaxation_volume_Å3": {"HSE06": 6.1, "DD-r²SCAN": 6.1, "r²SCAN": 6.1}, "slopes_of_the_formation_energy": {"meV_per_%_of_biaxial_strain": {"(0 0 1), (0 1 0), (1 0 0)": {"HSE06": -315, "DD-r²SCAN": -318, "r²SCAN": -308}}, "meV_per_%_of_strain_under_uniaxial_stress": {"[1 1 0], [1 0 1], [0 1 -1]": {"HSE06": -190, "DD-r²SCAN": -190, "r²SCAN": -190}, "[1 -1 0], [1 0 -1], [0 1 1]": {"HSE06": -122, "DD-r²SCAN": -125, "r²SCAN": -114}}}}, {"charge": -1, "net_spin_μB": 3, "structure_in_HSE06": {"point_group_within_0.04_Å": "2/m", "in_words": "One Mg lies between the sites, with 6 C at 2.05 to 2.08 Å. A site of C, which in the perfect crystal has 4 neighbours at a mean 1.53 Å, is empty, with 3 C at 1.67 to 1.70 Å from its middle. A second has the same distances. The largest moments, in μB, are 0.39 on C, 0.39 on C, 0.25 on C and 0.25 on C.", "nearest_atoms_Å": ["Mg 0.00 0.00 0.00", "C -1.42 0.53 1.38", "C 1.42 -0.53 -1.38", "C -0.53 1.42 -1.39", "C 0.53 -1.42 1.39", "C -1.42 -1.43 -0.53", "C 1.42 1.43 0.53"]}, "Bader_charges_and_volumes_in_HSE06": "Mg +1.62 e and 4.1 Å³", "elastic_dipole_eV": {"HSE06": [21.5, 21.5, 11.4, 4.1, 4.1, -8.9], "DD-r²SCAN": [21.5, 21.5, 11.4, 4.2, 4.2, -9.0], "r²SCAN": [20.6, 20.6, 11.0, 4.2, 4.2, -8.8]}, "relaxation_volume_Å3": {"HSE06": 6.2, "DD-r²SCAN": 6.2, "r²SCAN": 6.2}, "relaxation_volume_with_the_Fermi_level_at_the_conduction_band_Å3": {"HSE06": 5.3, "DD-r²SCAN": 5.3, "r²SCAN": 5.4}, "slopes_of_the_formation_energy": {"meV_per_%_of_biaxial_strain": {"(0 0 1)": {"HSE06": -402, "DD-r²SCAN": -404, "r²SCAN": -389}, "(0 1 0), (1 0 0)": {"HSE06": -277, "DD-r²SCAN": -281, "r²SCAN": -272}}, "meV_per_%_of_strain_under_uniaxial_stress": {"[1 1 0]": {"HSE06": -109, "DD-r²SCAN": -109, "r²SCAN": -103}, "[1 -1 0]": {"HSE06": -289, "DD-r²SCAN": -290, "r²SCAN": -281}, "[1 0 -1], [0 1 -1]": {"HSE06": -96, "DD-r²SCAN": -97, "r²SCAN": -91}, "[0 1 1], [1 0 1]": {"HSE06": -179, "DD-r²SCAN": -181, "r²SCAN": -177}}}}, {"charge": -2, "net_spin_μB": 2, "structure_in_HSE06": {"point_group_within_0.04_Å": "-3m", "in_words": "One Mg lies between the sites, with 6 C at 2.05 Å. A site of C, which in the perfect crystal has 4 neighbours at a mean 1.53 Å, is empty, with 3 C at 1.67 Å from its middle. A second has the same distances. The largest moments, in μB, are 0.20 on C, 0.20 on C, 0.20 on C and 0.20 on C.", "nearest_atoms_Å": ["Mg 0.00 0.00 0.00", "C -1.40 0.54 1.40", "C 1.40 -0.54 -1.40", "C -0.54 1.40 -1.40", "C -1.40 -1.40 -0.54", "C 1.40 1.40 0.54", "C 0.54 -1.40 1.40"]}, "Bader_charges_and_volumes_in_HSE06": "Mg +1.61 e and 4.0 Å³", "elastic_dipole_eV": {"HSE06": [18.8, 18.8, 18.8, 8.8, 8.8, -8.8], "DD-r²SCAN": [18.7, 18.7, 18.7, 8.9, 8.9, -8.9], "r²SCAN": [18.1, 18.1, 18.1, 8.7, 8.7, -8.7]}, "relaxation_volume_Å3": {"HSE06": 6.4, "DD-r²SCAN": 6.4, "r²SCAN": 6.4}, "relaxation_volume_with_the_Fermi_level_at_the_conduction_band_Å3": {"HSE06": 4.7, "DD-r²SCAN": 4.6, "r²SCAN": 4.8}, "slopes_of_the_formation_energy": {"meV_per_%_of_biaxial_strain": {"(0 0 1), (0 1 0), (1 0 0)": {"HSE06": -331, "DD-r²SCAN": -333, "r²SCAN": -322}}, "meV_per_%_of_strain_under_uniaxial_stress": {"[1 1 0], [1 0 -1], [0 1 -1]": {"HSE06": -75, "DD-r²SCAN": -75, "r²SCAN": -71}, "[1 -1 0], [0 1 1], [1 0 1]": {"HSE06": -253, "DD-r²SCAN": -255, "r²SCAN": -247}}}}], "levels": [{"transition": "(0/-1)", "above_the_valence_band_eV": {"HSE06": 2.36, "DD-r²SCAN": 2.52, "r²SCAN": 1.85}, "growth_of_its_distance_from_the_valence_band_meV_per_GPa": {"HSE06": 0, "DD-r²SCAN": 0, "r²SCAN": 0}, "growth_of_its_distance_from_the_conduction_band_meV_per_GPa": {"HSE06": 5, "DD-r²SCAN": 5, "r²SCAN": 5}}, {"transition": "(-1/-2)", "above_the_valence_band_eV": {"HSE06": 3.12, "DD-r²SCAN": 3.3, "r²SCAN": 2.55}, "growth_of_its_distance_from_the_valence_band_meV_per_GPa": {"HSE06": 1, "DD-r²SCAN": 1, "r²SCAN": 1}, "growth_of_its_distance_from_the_conduction_band_meV_per_GPa": {"HSE06": 4, "DD-r²SCAN": 4, "r²SCAN": 4}}], "agreement_of_the_methods": "Each of the defect's volumes and slopes has 3 methods. Of the 19 that aren't close to zero, they agree on every sign, and their range is a median 3% of the largest size.", "series_in_HSE06": {"hydrostatic_pressure": {"volume_change_%": [-1.5, 0.0, 1.5], "pressure_GPa": [7.27, 0.0, -6.85], "band_gap_eV": [5.365, 5.327, 5.29], "charge_0": {"change_in_formation_energy_meV": [267, 0, -271], "mean_distance_from_Mg_to_its_6_nearest_C_Å": [2.061, 2.074, 2.087], "mean_distance_from_an_empty_site_of_C_to_its_neighbours_less_any_that_has_left_its_site_Å": [1.673, 1.686, 1.698]}, "charge_-1": {"change_in_formation_energy_meV": [270, 0, -274], "mean_distance_from_Mg_to_its_6_nearest_C_Å": [2.05, 2.063, 2.076], "mean_distance_from_an_empty_site_of_C_to_its_neighbours_less_any_that_has_left_its_site_Å": [1.666, 1.678, 1.69]}, "charge_-2": {"change_in_formation_energy_meV": [281, 0, -285], "mean_distance_from_Mg_to_its_6_nearest_C_Å": [2.04, 2.052, 2.065], "mean_distance_from_an_empty_site_of_C_to_its_neighbours_less_any_that_has_left_its_site_Å": [1.662, 1.673, 1.684]}, "(0/-1)_above_the_valence_band_eV": [2.36, 2.356, 2.353], "(-1/-2)_above_the_valence_band_eV": [3.131, 3.12, 3.109]}, "biaxial_strain_on_(0 0 1)_unless_another_is_named": {"strain_%": [-2.0, -1.0, 0.0, 1.0, 2.0], "stress_GPa": [-26.75, -12.89, 0.0, 11.97, 23.08], "volume_change_per_unit_strain": 1.76, "band_gap_eV": [5.068, 5.2, 5.327, 4.951, 4.59], "rise_of_the_valence_top_beyond_its_mean_slope_meV": [146, 69, 0, 130, 254], "what_spin–orbit_coupling_would_add_to_that_rise_meV": [0, 0, 0, -5, -5], "charge_0": {"change_in_formation_energy_meV": [556, 297, 0, -332, -697], "mean_distance_from_Mg_to_its_6_nearest_C_Å": [2.043, 2.059, 2.074, 2.09, 2.106], "mean_distance_from_an_empty_site_of_C_to_its_neighbours_less_any_that_has_left_its_site_Å": [1.658, 1.672, 1.686, 1.7, 1.715]}, "charge_-1": {"plane": ["(0 1 0)", "(0 1 0)", null, "(0 0 1)", "(0 0 1)"], "change_in_formation_energy_meV": [245, 146, 0, -544, -1106], "mean_distance_from_Mg_to_its_6_nearest_C_Å": [2.032, 2.047, 2.063, 2.078, 2.093], "mean_distance_from_an_empty_site_of_C_to_its_neighbours_less_any_that_has_left_its_site_Å": [1.65, 1.664, 1.678, 1.692, 1.705]}, "charge_-2": {"change_in_formation_energy_meV": [318, 180, 0, -604, -1222], "mean_distance_from_Mg_to_its_6_nearest_C_Å": [2.024, 2.038, 2.052, 2.067, 2.082], "mean_distance_from_an_empty_site_of_C_to_its_neighbours_less_any_that_has_left_its_site_Å": [1.647, 1.66, 1.673, 1.687, 1.7]}, "(0/-1)_above_the_valence_band_eV": [2.045, 2.205, 2.356, 2.144, 1.948], "(-1/-2)_above_the_valence_band_eV": [3.192, 3.153, 3.12, 3.06, 3.003]}, "uniaxial_stress_along_[1 1 0]_unless_another_is_named": {"strain_%": [-1.0, 0.0, 1.0], "stress_GPa": [-12.67, 0.0, 11.93], "volume_change_per_unit_strain": 0.87, "band_gap_eV": [5.246, 5.327, 5.129], "rise_of_the_valence_top_beyond_its_mean_slope_meV": [52, 0, 63], "what_spin–orbit_coupling_would_add_to_that_rise_meV": [-4, 0, -4], "charge_0": {"direction": ["[1 -1 0]", null, "[1 1 0]"], "change_in_formation_energy_meV": [118, 0, -204], "mean_distance_from_Mg_to_its_6_nearest_C_Å": [2.066, 2.074, 2.081], "mean_distance_from_an_empty_site_of_C_to_its_neighbours_less_any_that_has_left_its_site_Å": [1.682, 1.686, 1.696]}, "charge_-1": {"direction": ["[1 0 -1]", null, "[1 -1 0]"], "change_in_formation_energy_meV": [39, 0, -359], "mean_distance_from_Mg_to_its_6_nearest_C_Å": [2.055, 2.063, 2.069], "mean_distance_from_an_empty_site_of_C_to_its_neighbours_less_any_that_has_left_its_site_Å": [1.675, 1.678, 1.688]}, "charge_-2": {"direction": ["[1 1 0]", null, "[1 -1 0]"], "change_in_formation_energy_meV": [-33, 0, -387], "mean_distance_from_Mg_to_its_6_nearest_C_Å": [2.044, 2.052, 2.059], "mean_distance_from_an_empty_site_of_C_to_its_neighbours_less_any_that_has_left_its_site_Å": [1.67, 1.673, 1.683]}, "(0/-1)_above_the_valence_band_eV": [2.277, 2.356, 2.201], "(-1/-2)_above_the_valence_band_eV": [3.048, 3.12, 3.092]}}, "run_times": ["r²SCAN relaxation and search for lower states of the perfect supercell, in the DFT code (256 atoms): 114 s on 8 vCPUs (AMD EPYC).", "r²SCAN relaxation, in the DFT code, 4 runs (255 atoms): 84 to 262 s each on 8 vCPUs (AMD EPYC 9755).", "HSE06 relaxation and search for lower states of the perfect supercell, in the DFT code (256 atoms): 571 s on 8 vCPUs (AMD EPYC).", "HSE06 relaxation, in the DFT code, 4 runs (255 atoms): 14 to 27 s each on one H100.", "HSE06 relaxation and search for lower states, in the DFT code, 4 runs (255 atoms): 29 to 63 s each on one H100.", "HSE06 relaxations and searches for lower states under strain of the perfect supercell, in the DFT code, 3 runs (256 atoms): 35 to 52 s each on one H200.", "HSE06 relaxations and searches for lower states under strain of the perfect supercell, in the DFT code, 3 runs (256 atoms): 32 to 60 s each on one H100.", "HSE06 relaxations and searches for lower states under strain, in the DFT code, 3 runs (255 atoms): 124 to 194 s each on one H100.", "DD-r²SCAN relaxation and search for lower states of the perfect supercell, in the DFT code (256 atoms): 37 s on one H200.", "DD-r²SCAN relaxation and search for lower states, in the DFT code, 3 runs (255 atoms): 50 to 58 s each on one H100.", "r²SCAN relaxation and search for lower states, in the DFT code, 3 runs (255 atoms): 343 to 481 s each on 8 vCPUs (AMD EPYC 9755)."]}